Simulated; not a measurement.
{"series": "Wet etching by HO₂⁻, as an oxidant, with 4 further water molecules: Si–SiH₃, with H or SiH₃ on the centre", "what_changes": "the number of SiH₃ groups on the centre", "about": "These values are gathered from the members' own records, and the series may have further members that aren't given here. A pair of members is compared in the methods that have both. The methods disagree on it if two put it in opposite orders, each by more than any stated margin, and it's otherwise too close to tell if one is within that margin. Signs are counted likewise. A percentage is null where the mean size is within the margin. Agreement between methods doesn't show that they're right.", "quantities": [{"quantity": "the free-energy barrier at 25 °C, in kJ/mol, as the largest rise from the separate reactants, their complex or an intermediate", "methods_and_checks": ["Each cluster is a free molecule, whose name gives the bond that breaks after a dash, or as atoms 1 and 2 of its SMILES, and one step's rate isn't a film's etch rate. The functionals' values are def2-TZVPD single points by PySCF 2.15.1, in SMD water unless another continuum is named, on B3LYP-D4's structures, which a learned potential proposed, and with B3LYP-D4's vibrations. Any CCSD(T) is Psi4 1.11's DLPNO, with MP2's correction to the basis limit and ωB97M-V's solvation. The separate reactants are the cluster alone, and the etchant with its waters, each at 1 mol/L but for water, which is pure. Every method's barrier is along the path whose top is the lowest found by ωB97M-V, though it may start from a minimum beside that path, and every method's highest free energy is on that same path, which needn't be the lowest by the other methods. These calculations missed their check against measurements. ωB97M-V's barriers are 13 kJ/mol (17%) off on average for molecules in water, and order 49 of 53 clearly different pairs rightly, but its differences are about as far off as the measured ones are large. Against films' etch rates it's 27 kJ/mol (30%) off for Si, Ge and their compounds, and 44 (54%) too low for metals' oxides. It orders only 24 of 35 clear pairs of films rightly, and wrongly makes nitride faster than silica in dilute HF, and Ge slower than Si in H₂O₂.", "In our oxidations by peroxides, ωB97M-V is on average 14 kJ/mol (about 12% of the barrier) above CCSD(T) at 100 highest saddles whose O–O is over 1.7 Å, by up to 49, but on average level with it at 292 shorter ones. So a barrier with a long O–O is probably too high, and its choice between two mechanisms with unlike O–O lengths is unreliable.", "The products' complex is the lowest oxidised form that was found, which may lie further steps beyond the last saddle."], "members": [{"member": "SiH₃–SiH₃", "note": "Oxidation in several steps.", "ωB97M-V": 78.3, "PBE0-D3(BJ)": 66.0, "r²SCAN-D4": 46.4, "LC-ωPBE-D3(BJ)": 108.5, "CCSD(T)": 71.5, "ωB97M-V in C-PCM": 66.1}, {"member": "SiH₂(SiH₃)–SiH₃", "note": "Oxidation in several steps.", "ωB97M-V": 70.7, "PBE0-D3(BJ)": 65.7, "r²SCAN-D4": 49.2, "LC-ωPBE-D3(BJ)": 94.6, "CCSD(T)": 66.2, "ωB97M-V in C-PCM": 63.6}, {"member": "SiH(SiH₃)₂–SiH₃", "note": "Oxidation in several steps.", "ωB97M-V": 70.4, "PBE0-D3(BJ)": 60.9, "r²SCAN-D4": 49.4, "LC-ωPBE-D3(BJ)": 101.6, "ωB97M-V in C-PCM": 59.7}], "agreement": {"margin": 4.0, "all methods": {"on_each_member's_sign": {"agree": 3, "disagree": 0}, "on_each_pair's_order": {"agree": 0, "disagree": 1, "too_close_to_tell": 2}}, "PBE0-D3(BJ) against ωB97M-V": {"on_each_member's_sign": {"agree": 3, "disagree": 0}, "on_each_pair's_order": {"agree": 1, "disagree": 0, "too_close_to_tell": 2}, "mean_difference": -8.93, "mean_absolute_difference_as_percent_of_the_mean_size": 12.2, "mean_absolute_difference_in_changes_between_members_as_percent_of_their_mean_size": 92.4}, "r²SCAN-D4 against ωB97M-V": {"on_each_member's_sign": {"agree": 3, "disagree": 0}, "on_each_pair's_order": {"agree": 0, "disagree": 0, "too_close_to_tell": 3}, "mean_difference": -24.8, "mean_absolute_difference_as_percent_of_the_mean_size": 33.9, "mean_absolute_difference_in_changes_between_members_as_percent_of_their_mean_size": 138.0}, "LC-ωPBE-D3(BJ) against ωB97M-V": {"on_each_member's_sign": {"agree": 3, "disagree": 0}, "on_each_pair's_order": {"agree": 2, "disagree": 0, "too_close_to_tell": 1}, "mean_difference": 28.4, "mean_absolute_difference_as_percent_of_the_mean_size": 38.9, "mean_absolute_difference_in_changes_between_members_as_percent_of_their_mean_size": 92.4}, "ωB97M-V in C-PCM against ωB97M-V": {"on_each_member's_sign": {"agree": 3, "disagree": 0}, "on_each_pair's_order": {"agree": 1, "disagree": 0, "too_close_to_tell": 2}, "mean_difference": -10.0, "mean_absolute_difference_as_percent_of_the_mean_size": 13.7, "mean_absolute_difference_in_changes_between_members_as_percent_of_their_mean_size": 64.6}, "CCSD(T) against ωB97M-V": {"on_each_member's_sign": {"agree": 2, "disagree": 0}, "on_each_pair's_order": {"agree": 1, "disagree": 0}, "mean_difference": -5.65, "mean_absolute_difference_as_percent_of_the_mean_size": 7.6, "mean_absolute_difference_in_changes_between_members_as_percent_of_their_mean_size": 30.3}}}, {"quantity": "the path's highest free energy above the separate reactants at 25 °C, in kJ/mol", "methods_and_checks": ["Each cluster is a free molecule, whose name gives the bond that breaks after a dash, or as atoms 1 and 2 of its SMILES, and one step's rate isn't a film's etch rate. The functionals' values are def2-TZVPD single points by PySCF 2.15.1, in SMD water unless another continuum is named, on B3LYP-D4's structures, which a learned potential proposed, and with B3LYP-D4's vibrations. Any CCSD(T) is Psi4 1.11's DLPNO, with MP2's correction to the basis limit and ωB97M-V's solvation. The separate reactants are the cluster alone, and the etchant with its waters, each at 1 mol/L but for water, which is pure. Every method's barrier is along the path whose top is the lowest found by ωB97M-V, though it may start from a minimum beside that path, and every method's highest free energy is on that same path, which needn't be the lowest by the other methods. These calculations missed their check against measurements. ωB97M-V's barriers are 13 kJ/mol (17%) off on average for molecules in water, and order 49 of 53 clearly different pairs rightly, but its differences are about as far off as the measured ones are large. Against films' etch rates it's 27 kJ/mol (30%) off for Si, Ge and their compounds, and 44 (54%) too low for metals' oxides. It orders only 24 of 35 clear pairs of films rightly, and wrongly makes nitride faster than silica in dilute HF, and Ge slower than Si in H₂O₂.", "In our oxidations by peroxides, ωB97M-V is on average 14 kJ/mol (about 12% of the barrier) above CCSD(T) at 100 highest saddles whose O–O is over 1.7 Å, by up to 49, but on average level with it at 292 shorter ones. So a barrier with a long O–O is probably too high, and its choice between two mechanisms with unlike O–O lengths is unreliable.", "The products' complex is the lowest oxidised form that was found, which may lie further steps beyond the last saddle."], "members": [{"member": "SiH₃–SiH₃", "ωB97M-V": 78.3, "PBE0-D3(BJ)": 66.0, "r²SCAN-D4": 46.4, "LC-ωPBE-D3(BJ)": 108.5, "CCSD(T)": 71.5, "ωB97M-V in C-PCM": 66.1}, {"member": "SiH₂(SiH₃)–SiH₃", "ωB97M-V": 70.7, "PBE0-D3(BJ)": 65.7, "r²SCAN-D4": 49.2, "LC-ωPBE-D3(BJ)": 94.6, "CCSD(T)": 66.2, "ωB97M-V in C-PCM": 63.6}, {"member": "SiH(SiH₃)₂–SiH₃", "ωB97M-V": 70.4, "PBE0-D3(BJ)": 60.9, "r²SCAN-D4": 49.4, "LC-ωPBE-D3(BJ)": 101.6, "ωB97M-V in C-PCM": 59.7}], "agreement": {"margin": 4.0, "all methods": {"on_each_member's_sign": {"agree": 3, "disagree": 0}, "on_each_pair's_order": {"agree": 0, "disagree": 1, "too_close_to_tell": 2}}, "PBE0-D3(BJ) against ωB97M-V": {"on_each_member's_sign": {"agree": 3, "disagree": 0}, "on_each_pair's_order": {"agree": 1, "disagree": 0, "too_close_to_tell": 2}, "mean_difference": -8.93, "mean_absolute_difference_as_percent_of_the_mean_size": 12.2, "mean_absolute_difference_in_changes_between_members_as_percent_of_their_mean_size": 92.4}, "r²SCAN-D4 against ωB97M-V": {"on_each_member's_sign": {"agree": 3, "disagree": 0}, "on_each_pair's_order": {"agree": 0, "disagree": 0, "too_close_to_tell": 3}, "mean_difference": -24.8, "mean_absolute_difference_as_percent_of_the_mean_size": 33.9, "mean_absolute_difference_in_changes_between_members_as_percent_of_their_mean_size": 138.0}, "LC-ωPBE-D3(BJ) against ωB97M-V": {"on_each_member's_sign": {"agree": 3, "disagree": 0}, "on_each_pair's_order": {"agree": 2, "disagree": 0, "too_close_to_tell": 1}, "mean_difference": 28.4, "mean_absolute_difference_as_percent_of_the_mean_size": 38.9, "mean_absolute_difference_in_changes_between_members_as_percent_of_their_mean_size": 92.4}, "ωB97M-V in C-PCM against ωB97M-V": {"on_each_member's_sign": {"agree": 3, "disagree": 0}, "on_each_pair's_order": {"agree": 1, "disagree": 0, "too_close_to_tell": 2}, "mean_difference": -10.0, "mean_absolute_difference_as_percent_of_the_mean_size": 13.7, "mean_absolute_difference_in_changes_between_members_as_percent_of_their_mean_size": 64.6}, "CCSD(T) against ωB97M-V": {"on_each_member's_sign": {"agree": 2, "disagree": 0}, "on_each_pair's_order": {"agree": 1, "disagree": 0}, "mean_difference": -5.65, "mean_absolute_difference_as_percent_of_the_mean_size": 7.6, "mean_absolute_difference_in_changes_between_members_as_percent_of_their_mean_size": 30.3}}}]}